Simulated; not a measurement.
{"material": "P4₂/mnm GeO₂(101) on Fm-3m Be₂C(111)", "family": "junctions of semiconductors and insulators", "design": {"substrate": "Be2C", "film": "GeO2", "fit": 1}, "method": "One abrupt interface between two stoichiometric slabs in vacuum, at 0 K, with the film strained to the substrate. Indices are on the axes of each space group's standard setting. Each crystal was relaxed beforehand in r²SCAN+rVV10 in VASP. The learned potential PET-MAD ranked its faces and endings, and with D3 chose the arrangement, and but for magnetic metals and some other magnets set the film's thinning and inner displacements and each slab's far face, which DFT holds as they are. r²SCAN+rVV10 in our DFT code (PAW, 480 eV, dipole correction) relaxed up to 6 Å on each side of the interface, and the same atoms of each slab alone, for up to three pairs of endings. The values are those of the pair with the highest work of separation less the cost of its two cuts, which is the potential's less what the bare slabs gain in DFT. Band edges are those of the unstrained bulk crystals in HSE06, plus any spin–orbit shift from r²SCAN in VASP, lined up by the atoms' potentials in each slab's middle, and followed to the interface along any field there.", "check_against_measurements": {"summary": "The valence offsets were compared with published measurements on 103 pairs, whatever face was measured, and the conduction offsets on 40, many of them derived from measured gaps. They were 0.91 and 0.93 eV off (root mean square). Half of the valence offsets were within 0.38 eV, but 19 missed by over 1 eV, and the worst by 3.9 eV. Sorted afterwards, those with a face that is said to be made neutral by a partly filled plane, or with a warning of a field, did no better than predicting no change, and those with a gap of over 6 eV were about 1.2 eV off. The work and the dipole are unchecked. About a fifth of the library was added after this comparison: most of its magnets, ordered alloys and semimetals, every crystal of over 24 atoms, and those with Pr, Nd or a noble gas.", "properties": {"valence offset": {"bar": "missed, with a mean error in a change of 0.92 eV, against a bar of 0.35 and 1.76 for predicting no change", "least_change_taken_as_resolved": "0.95 eV"}, "conduction offset": {"bar": "missed, with a mean error in a change of 0.70 eV, against a bar of 0.35 and 1.42 for predicting no change", "least_change_taken_as_resolved": "0.95 eV"}}}, "known_limit": "Our DFT code often warns that a k-mesh, which is shifted off Γ, lacks the crystal's symmetry. For 107 bulk crystals with that warning, the HSE06 gaps were within 0.1 eV of VASP's. Its effect on the slabs is untested.", "warnings": ["Nothing tests how far the two crystals would react in time, or whether this interface could be grown. Other faces, endings or oxygen contents can give very different values."], "caution": "Some of these results are doubtful; see the notes after them.", "substrate": {"formula": "Be2C", "space_group": "Fm-3m", "lattice_lengths_A": [4.325, 4.325, 4.325], "face": "(111)", "cells_in_the_ending": 1, "outer_planes_before_relaxing": "Be, C at 0.6 Å, Be at 1.2 Å, Be at 2.5 Å", "on_the_relaxed_bare_face": "each element's outermost atom lies at a depth of 0.0 Å for Be and 0.5 Å for C", "hse06_gap_eV": 1.91, "r2scan_rvv10_gap_without_spin_orbit_coupling_eV": 1.5, "spin_orbit_coupling_included": false, "bare_ionisation_energy_eV": 3.9, "bare_electron_affinity_eV": 1.99}, "film": {"formula": "GeO2", "space_group": "P4_2/mnm", "lattice_lengths_A": [4.4, 4.4, 2.875], "face": "(101)", "cells_in_the_ending": 1, "outer_planes_before_relaxing": "O₂, Ge₂ at 0.7 Å, O₂ at 1.5 Å, O₂ at 2.4 Å", "on_the_relaxed_bare_face": "each element's outermost atom lies at a depth of 0.0 Å for O and 0.9 Å for Ge", "note": "The lattice lengths are the unstrained crystal's, and the bare levels the strained film's.", "hse06_gap_eV": 3.75, "r2scan_rvv10_gap_without_spin_orbit_coupling_eV": 2.51, "spin_orbit_coupling_included": true, "bare_ionisation_energy_eV": 9.19, "bare_electron_affinity_eV": 5.44}, "fit": "2 cells of GeO₂(101) on 6 of Be₂C(111), with [10-1] along [1-21], in 48.6 Å² and 240 atoms; the film is strained by +4.3% and +0.8% in the plane and −1.6% along its normal", "values": {"valence_offset_eV": -2.89, "conduction_offset_eV": -1.05, "work_of_separation_J_per_m2": 1.15, "shortest_distance_across_A": 1.58, "interface_dipole_eV": 2.41, "alignment": "staggered (type II), with the lower conduction edge in GeO₂ and the higher valence edge in Be₂C"}, "standard_errors": {"valence_offset_eV": 0.2, "conduction_offset_eV": 0.2, "interface_dipole_eV": 0.2}, "definitions": {"valence_offset_eV": "The film's valence edge less the substrate's.", "conduction_offset_eV": "The film's conduction edge less the substrate's.", "work_of_separation_J_per_m2": "The energy to part the interface into two relaxed slabs, with the film still strained.", "shortest_distance_across_A": "The shortest distance between an atom of the substrate and one of the film.", "interface_dipole_eV": "How far joining raises the film's levels against the substrate's, from where a common vacuum level puts them.", "standard_errors": "Rough allowances for tied endings, a field in a slab, charge in r²SCAN's bands or a semimetal's gap on the k-mesh. They aren't statistical, and leave out the method's own error."}, "search": ["the learned potential PET-MAD, with D3's dispersion, relaxed 32 placings, and has a work of separation of 1.32 J/m² for this one", "Be₂C ends, before relaxing and in one cell of its face, in Be, C at 0.6 Å, Be at 1.2 Å, Be at 2.5 Å", "GeO₂ ends, before relaxing and in one cell of its face, in O₂, Ge₂ at 0.7 Å, O₂ at 1.5 Å, O₂ at 2.4 Å"], "other_endings": [], "bonding": "shortest distance across 1.58 Å (O–Be, the film's atom first); contacts within 1.17 times their covalent radii and 0.7 Å of both atoms' shortest: O–Be 8.2 per nm² at 1.58–1.68 Å", "structure": {"cell_A": [[0.0, 5.297, 0.0], [-9.175, 0.0, 0.0], [0.0, 0.0, 51.84]], "symbols": "Be C Be Be C Be Be C Be Be C Be Be C Be Be C Be Be C Be Be C Be Be C Be Be C Be Be C Be Be C Be Be C Be Be C Be Be C Be Be C Be Be C Be Be C Be Be C Be Be C Be Be C Be Be C Be Be C Be Be C Be Be C Be Be C Be Be C Be Be C Be Be C Be Be C Be Be C Be Be C Be Be C Be Be C Be Be C Be Be C Be Be C Be Be C Be Be C Be Be C Be Be C Be Be C Be Be C Be Be C Be Be C Be Be C Be Be C Be Be C Be O O Ge Ge O O O O Ge Ge O O O O Ge Ge O O O O Ge Ge O O O O Ge Ge O O O O Ge Ge O O O O Ge Ge O O O O Ge Ge O O O O Ge Ge O O O O Ge Ge O O O O Ge Ge O O O O Ge Ge O O O O Ge Ge O O O O Ge Ge O O O O Ge Ge O O O O Ge Ge O O", "substrate_atoms": 144, "positions_from_the_learned_potential_A": [[-4.59, 0.88, 6.5], [-6.12, 1.77, 6.98], [-3.06, 0.0, 7.6], [-6.12, 1.77, 8.85], [-6.12, 0.0, 9.49], [-4.59, 0.88, 10.1], [-6.12, 0.0, 11.34], [-4.59, 0.88, 11.97], [-6.12, 1.77, 12.59], [-4.59, 0.88, 13.84], [-6.12, 1.77, 14.46], [-6.12, 0.0, 15.09], [-6.12, 1.77, 16.34], [-6.12, 0.0, 16.96], [-4.59, 0.88, 17.58], [-6.12, 0.0, 18.83], [-4.59, 0.88, 19.46], [-6.12, 1.77, 20.08], [-4.58, 0.88, 21.35], [-6.11, 1.76, 21.91], [-6.11, 5.28, 22.59], [-6.17, 1.74, 23.87], [-6.09, 5.28, 24.41], [-4.58, 0.85, 24.89], [-6.12, 3.53, 6.5], [-7.64, 4.42, 6.98], [-4.59, 2.65, 7.6], [-7.64, 4.42, 8.85], [-7.65, 2.65, 9.49], [-6.12, 3.53, 10.1], [-7.65, 2.65, 11.34], [-6.12, 3.53, 11.97], [-7.65, 4.41, 12.59], [-6.12, 3.53, 13.84], [-7.65, 4.41, 14.46], [-7.65, 2.65, 15.09], [-7.65, 4.41, 16.34], [-7.65, 2.65, 16.96], [-6.12, 3.53, 17.58], [-7.65, 2.65, 18.83], [-6.12, 3.53, 19.46], [-7.65, 4.41, 20.08], [-6.12, 3.52, 21.34], [-7.65, 4.42, 21.9], [-7.66, 2.67, 22.59], [-7.67, 4.46, 23.9], [-7.63, 2.68, 24.37], [-6.14, 3.53, 24.95], [-1.53, 0.88, 6.5], [-3.06, 1.77, 6.98], [-9.17, 0.0, 7.6], [-3.06, 1.77, 8.85], [-3.06, 0.0, 9.49], [-1.53, 0.88, 10.1], [-3.06, 0.0, 11.34], [-1.53, 0.88, 11.97], [-3.06, 1.77, 12.59], [-1.53, 0.88, 13.84], [-3.06, 1.77, 14.46], [-3.06, 0.0, 15.09], [-3.06, 1.77, 16.34], [-3.06, 0.0, 16.96], [-1.53, 0.88, 17.58], [-3.06, 0.0, 18.83], [-1.53, 0.88, 19.46], [-3.06, 1.77, 20.08], [-1.53, 0.89, 21.35], [-3.06, 1.76, 21.92], [-3.05, 5.29, 22.61], [-3.01, 1.78, 23.91], [-3.08, 5.28, 24.41], [-1.55, 0.85, 25.27], [-3.06, 3.53, 6.5], [-4.59, 4.42, 6.98], [-1.53, 2.65, 7.6], [-4.59, 4.42, 8.85], [-4.59, 2.65, 9.49], [-3.06, 3.53, 10.1], [-4.59, 2.65, 11.34], [-3.06, 3.53, 11.97], [-4.59, 4.41, 12.59], [-3.06, 3.53, 13.84], [-4.59, 4.41, 14.46], [-4.59, 2.65, 15.09], [-4.59, 4.41, 16.34], [-4.59, 2.65, 16.96], [-3.06, 3.53, 17.58], [-4.59, 2.65, 18.83], [-3.06, 3.53, 19.46], [-4.59, 4.41, 20.08], [-3.06, 3.53, 21.35], [-4.59, 4.4, 21.91], [-4.59, 2.62, 22.6], [-4.53, 4.36, 23.9], [-4.61, 2.62, 24.47], [-3.01, 3.48, 25.29], [-7.65, 0.88, 6.5], [-9.17, 1.77, 6.98], [-6.12, 0.0, 7.6], [-9.17, 1.77, 8.85], [-9.17, 0.0, 9.49], [-7.65, 0.88, 10.1], [-0.0, 0.0, 11.34], [-7.65, 0.88, 11.97], [-9.17, 1.77, 12.59], [-7.65, 0.88, 13.84], [0.0, 1.77, 14.46], [-0.0, 0.0, 15.09], [0.0, 1.77, 16.34], [-0.0, 0.0, 16.96], [-7.65, 0.88, 17.58], [-0.0, 0.0, 18.83], [-7.65, 0.88, 19.46], [0.0, 1.77, 20.08], [-7.65, 0.88, 21.35], [-0.0, 1.77, 21.91], [-0.01, 0.02, 22.62], [-0.01, 1.77, 23.93], [-9.17, 0.02, 24.42], [-7.67, 0.99, 25.26], [-9.17, 3.53, 6.5], [-1.53, 4.42, 6.98], [-7.64, 2.65, 7.6], [-1.53, 4.42, 8.85], [-1.53, 2.65, 9.49], [-9.17, 3.53, 10.1], [-1.53, 2.65, 11.34], [-0.0, 3.53, 11.97], [-1.53, 4.41, 12.59], [-0.0, 3.53, 13.84], [-1.53, 4.41, 14.46], [-1.53, 2.65, 15.09], [-1.53, 4.41, 16.34], [-1.53, 2.65, 16.96], [-0.0, 3.53, 17.58], [-1.53, 2.65, 18.83], [0.0, 3.53, 19.46], [-1.53, 4.41, 20.08], [-0.01, 3.54, 21.35], [-1.53, 4.42, 21.91], [-1.52, 2.66, 22.62], [-1.54, 4.42, 23.94], [-1.53, 2.66, 24.42], [-9.12, 3.56, 25.17], [-0.79, 3.22, 45.34], [-9.09, 0.57, 45.34], [-8.91, 2.07, 44.46], [-0.97, 4.71, 44.46], [-2.22, 0.5, 43.8], [-3.07, 3.15, 43.8], [-0.52, 4.42, 42.74], [-0.19, 1.77, 42.74], [-8.33, 3.23, 42.07], [-1.55, 0.58, 42.07], [-2.39, 2.11, 41.35], [-2.9, 4.76, 41.35], [-0.66, 0.66, 40.41], [-0.05, 3.31, 40.41], [-8.38, 4.82, 39.7], [-1.5, 2.18, 39.7], [-2.34, 3.72, 39.0], [-2.96, 1.07, 39.0], [-0.67, 2.22, 38.03], [-0.04, 4.87, 38.03], [-8.38, 1.11, 37.33], [-1.5, 3.76, 37.33], [-2.34, 0.01, 36.63], [-2.96, 2.65, 36.63], [-0.67, 3.8, 35.66], [-0.04, 1.15, 35.66], [-8.38, 2.7, 34.97], [-1.5, 0.05, 34.96], [-2.34, 1.59, 34.26], [-2.96, 4.24, 34.26], [-0.67, 0.09, 33.29], [-0.04, 2.74, 33.3], [-8.38, 4.28, 32.6], [-1.5, 1.63, 32.59], [-2.37, 3.17, 31.93], [-2.94, 0.5, 31.85], [-0.64, 1.71, 30.97], [-0.06, 4.36, 30.95], [-8.35, 0.59, 30.24], [-1.51, 3.28, 30.35], [-2.41, 4.68, 29.43], [-2.9, 2.07, 29.59], [-0.75, 3.11, 28.75], [-0.06, 0.51, 28.64], [-8.64, 2.12, 27.84], [-1.26, 4.59, 27.75], [-1.7, 0.69, 26.82], [-2.89, 3.4, 26.95], [-5.38, 3.22, 45.34], [-4.5, 0.57, 45.34], [-4.32, 2.07, 44.46], [-5.56, 4.71, 44.46], [-6.81, 0.5, 43.8], [-7.66, 3.15, 43.8], [-5.1, 4.42, 42.74], [-4.78, 1.77, 42.74], [-3.74, 3.23, 42.07], [-6.14, 0.58, 42.07], [-6.98, 2.11, 41.35], [-7.49, 4.76, 41.35], [-5.24, 0.66, 40.41], [-4.64, 3.31, 40.41], [-3.79, 4.82, 39.7], [-6.09, 2.18, 39.7], [-6.92, 3.72, 39.0], [-7.55, 1.07, 39.0], [-5.25, 2.22, 38.03], [-4.63, 4.87, 38.03], [-3.79, 1.11, 37.33], [-6.09, 3.76, 37.33], [-6.92, 0.01, 36.63], [-7.55, 2.65, 36.63], [-5.25, 3.8, 35.66], [-4.63, 1.15, 35.66], [-3.79, 2.7, 34.97], [-6.09, 0.05, 34.96], [-6.92, 1.59, 34.26], [-7.55, 4.24, 34.26], [-5.25, 0.09, 33.29], [-4.63, 2.74, 33.3], [-3.79, 4.28, 32.6], [-6.09, 1.63, 32.59], [-6.94, 3.16, 31.85], [-7.52, 0.52, 31.88], [-5.26, 1.67, 30.87], [-4.65, 4.32, 30.9], [-3.77, 0.52, 30.18], [-6.12, 3.23, 30.18], [-6.94, 4.78, 29.45], [-7.55, 2.12, 29.41], [-5.22, 3.31, 28.55], [-4.53, 0.73, 28.34], [-3.78, 2.41, 28.09], [-6.15, 5.0, 27.68], [-7.47, 1.27, 26.83], [-9.05, 3.59, 26.75]], "relaxed_positions_A": [[-4.59, 0.88, 6.5], [-6.12, 1.77, 6.98], [-3.06, 0.0, 7.6], [-6.12, 1.77, 8.85], [-6.12, 0.0, 9.49], [-4.59, 0.88, 10.1], [-6.12, 0.0, 11.34], [-4.59, 0.88, 11.97], [-6.12, 1.77, 12.59], [-4.59, 0.88, 13.84], [-6.12, 1.77, 14.46], [-6.12, 0.0, 15.09], [-6.12, 1.77, 16.34], [-6.12, 0.0, 16.96], [-4.59, 0.88, 17.58], [-6.12, 0.0, 18.83], [-4.59, 0.88, 19.46], [-6.12, 1.77, 20.08], [-4.58, 0.88, 21.34], [-6.11, 1.76, 21.94], [-6.11, 5.28, 22.59], [-6.17, 1.74, 23.86], [-6.1, 5.29, 24.43], [-4.58, 0.86, 24.92], [-6.12, 3.53, 6.5], [-7.64, 4.42, 6.98], [-4.59, 2.65, 7.6], [-7.64, 4.42, 8.85], [-7.65, 2.65, 9.49], [-6.12, 3.53, 10.1], [-7.65, 2.65, 11.34], [-6.12, 3.53, 11.97], [-7.65, 4.41, 12.59], [-6.12, 3.53, 13.84], [-7.65, 4.41, 14.46], [-7.65, 2.65, 15.09], [-7.65, 4.41, 16.34], [-7.65, 2.65, 16.96], [-6.12, 3.53, 17.58], [-7.65, 2.65, 18.83], [-6.12, 3.53, 19.46], [-7.65, 4.41, 20.08], [-6.12, 3.53, 21.34], [-7.65, 4.42, 21.93], [-7.66, 2.66, 22.6], [-7.67, 4.47, 23.9], [-7.63, 2.68, 24.39], [-6.14, 3.54, 24.97], [-1.53, 0.88, 6.5], [-3.06, 1.77, 6.98], [-9.17, 0.0, 7.6], [-3.06, 1.77, 8.85], [-3.06, 0.0, 9.49], [-1.53, 0.88, 10.1], [-3.06, 0.0, 11.34], [-1.53, 0.88, 11.97], [-3.06, 1.77, 12.59], [-1.53, 0.88, 13.84], [-3.06, 1.77, 14.46], [-3.06, 0.0, 15.09], [-3.06, 1.77, 16.34], [-3.06, 0.0, 16.96], [-1.53, 0.88, 17.58], [-3.06, 0.0, 18.83], [-1.53, 0.88, 19.46], [-3.06, 1.77, 20.08], [-1.53, 0.89, 21.35], [-3.06, 1.77, 21.95], [-3.05, 5.29, 22.61], [-3.01, 1.79, 23.91], [-3.08, 5.29, 24.44], [-1.56, 0.84, 25.29], [-3.06, 3.53, 6.5], [-4.59, 4.42, 6.98], [-1.53, 2.65, 7.6], [-4.59, 4.42, 8.85], [-4.59, 2.65, 9.49], [-3.06, 3.53, 10.1], [-4.59, 2.65, 11.34], [-3.06, 3.53, 11.97], [-4.59, 4.41, 12.59], [-3.06, 3.53, 13.84], [-4.59, 4.41, 14.46], [-4.59, 2.65, 15.09], [-4.59, 4.41, 16.34], [-4.59, 2.65, 16.96], [-3.06, 3.53, 17.58], [-4.59, 2.65, 18.83], [-3.06, 3.53, 19.46], [-4.59, 4.41, 20.08], [-3.05, 3.53, 21.34], [-4.59, 4.4, 21.94], [-4.59, 2.63, 22.6], [-4.54, 4.36, 23.89], [-4.6, 2.62, 24.5], [-3.01, 3.48, 25.31], [-7.65, 0.88, 6.5], [-9.17, 1.77, 6.98], [-6.12, 0.0, 7.6], [-9.17, 1.77, 8.85], [-9.17, 0.0, 9.49], [-7.65, 0.88, 10.1], [0.0, 0.0, 11.34], [-7.65, 0.88, 11.97], [-9.17, 1.77, 12.59], [-7.65, 0.88, 13.84], [0.0, 1.77, 14.46], [0.0, 0.0, 15.09], [0.0, 1.77, 16.34], [0.0, 0.0, 16.96], [-7.65, 0.88, 17.58], [0.0, 0.0, 18.83], [-7.65, 0.88, 19.46], [0.0, 1.77, 20.08], [-7.65, 0.89, 21.35], [-0.0, 1.77, 21.93], [-0.01, 0.01, 22.63], [-0.01, 1.78, 23.94], [-9.17, 0.02, 24.44], [-7.65, 0.97, 25.28], [-9.17, 3.53, 6.5], [-1.53, 4.42, 6.98], [-7.64, 2.65, 7.6], [-1.53, 4.42, 8.85], [-1.53, 2.65, 9.49], [-9.17, 3.53, 10.1], [-1.53, 2.65, 11.34], [0.0, 3.53, 11.97], [-1.53, 4.41, 12.59], [0.0, 3.53, 13.84], [-1.53, 4.41, 14.46], [-1.53, 2.65, 15.09], [-1.53, 4.41, 16.34], [-1.53, 2.65, 16.96], [0.0, 3.53, 17.58], [-1.53, 2.65, 18.83], [0.0, 3.53, 19.46], [-1.53, 4.41, 20.08], [-0.01, 3.54, 21.35], [-1.53, 4.42, 21.94], [-1.52, 2.66, 22.63], [-1.54, 4.43, 23.94], [-1.52, 2.66, 24.45], [-9.13, 3.55, 25.19], [-0.79, 3.18, 45.34], [-9.09, 0.53, 45.34], [-8.91, 2.03, 44.47], [-0.98, 4.68, 44.47], [-2.22, 0.46, 43.81], [-3.08, 3.11, 43.81], [-0.52, 4.38, 42.74], [-0.19, 1.73, 42.75], [-8.33, 3.19, 42.08], [-1.55, 0.54, 42.08], [-2.39, 2.07, 41.36], [-2.9, 4.72, 41.36], [-0.66, 0.62, 40.42], [-0.05, 3.27, 40.42], [-8.38, 4.79, 39.71], [-1.5, 2.14, 39.71], [-2.34, 3.68, 39.01], [-2.96, 1.03, 39.01], [-0.67, 2.18, 38.04], [-0.04, 4.83, 38.04], [-8.38, 1.07, 37.34], [-1.5, 3.72, 37.34], [-2.34, -0.03, 36.64], [-2.96, 2.62, 36.64], [-0.67, 3.77, 35.67], [-0.04, 1.12, 35.67], [-8.38, 2.66, 34.97], [-1.5, 0.01, 34.97], [-2.34, 1.55, 34.27], [-2.96, 4.2, 34.27], [-0.67, 0.05, 33.3], [-0.04, 2.7, 33.3], [-8.38, 4.25, 32.61], [-1.5, 1.6, 32.6], [-2.36, 3.14, 31.96], [-2.95, 0.47, 31.89], [-0.65, 1.68, 30.99], [-0.06, 4.32, 30.97], [-8.34, 0.55, 30.25], [-1.52, 3.25, 30.36], [-2.41, 4.65, 29.45], [-2.92, 2.06, 29.63], [-0.76, 3.09, 28.77], [-0.07, 0.5, 28.66], [-8.65, 2.11, 27.86], [-1.26, 4.59, 27.78], [-1.7, 0.7, 26.85], [-2.89, 3.4, 26.98], [-5.38, 3.18, 45.34], [-4.5, 0.53, 45.34], [-4.32, 2.03, 44.47], [-5.56, 4.68, 44.47], [-6.81, 0.46, 43.81], [-7.66, 3.11, 43.81], [-5.1, 4.38, 42.74], [-4.78, 1.73, 42.75], [-3.75, 3.19, 42.08], [-6.14, 0.54, 42.08], [-6.98, 2.07, 41.36], [-7.49, 4.72, 41.36], [-5.24, 0.62, 40.42], [-4.64, 3.27, 40.42], [-3.8, 4.79, 39.71], [-6.09, 2.14, 39.71], [-6.92, 3.68, 39.01], [-7.55, 1.03, 39.01], [-5.25, 2.18, 38.04], [-4.63, 4.83, 38.04], [-3.8, 1.07, 37.34], [-6.09, 3.72, 37.34], [-6.92, -0.03, 36.64], [-7.55, 2.62, 36.64], [-5.25, 3.77, 35.67], [-4.63, 1.12, 35.67], [-3.8, 2.66, 34.97], [-6.09, 0.01, 34.97], [-6.92, 1.55, 34.27], [-7.55, 4.2, 34.27], [-5.25, 0.05, 33.3], [-4.63, 2.7, 33.3], [-3.8, 4.25, 32.61], [-6.09, 1.6, 32.6], [-6.95, 3.13, 31.88], [-7.52, 0.48, 31.9], [-5.27, 1.64, 30.89], [-4.65, 4.29, 30.92], [-3.77, 0.48, 30.19], [-6.13, 3.19, 30.19], [-6.94, 4.74, 29.47], [-7.55, 2.09, 29.44], [-5.23, 3.26, 28.56], [-4.51, 0.69, 28.38], [-3.77, 2.37, 28.09], [-6.16, 4.96, 27.67], [-7.49, 1.24, 26.85], [-9.05, 3.6, 26.78]], "largest_force_eV_per_A": 0.14}, "notes_on_the_results": {"warnings": ["The slab of Be₂C carries a field, by which its levels are put 0.13 eV higher at the interface than in its middle. The values are less sure for that.", "In r²SCAN's narrower gaps the two crystals' bands overlap, so charge that passes between them may make the offsets too small.", "The joined cell has rearranged, moving an atom of O in GeO₂ by 1.6 Å, and another search could end elsewhere.", "The crystals have begun to react or mix, and the values include that. These atoms have lost at least half of their shortest bonds to their own crystal, and are bonded to the other: 1 O of GeO₂ (from Ge to Be).", "Alone, the slab of GeO₂ has rearranged, moving an atom of O by 2.2 Å. Its bare levels are that slab's, and the work is measured against it."]}, "run_times": ["structure search with the learned potential PET-MAD and D3 (240 atoms): 667 s on 16 vCPUs (AMD EPYC).", "r²SCAN+rVV10 potentials and edges of a bulk crystal in our DFT code, 2 runs (3 to 6 atoms): 4 s each on 16 vCPUs (AMD EPYC).", "HSE06 band edges of a bulk crystal in our DFT code, 2 runs (3 to 6 atoms): 5 s each on 16 vCPUs (AMD EPYC).", "r²SCAN+rVV10 relaxation of a slab in our DFT code, 3 runs (96 to 240 atoms): 75 to 870 s each on 16 vCPUs (AMD EPYC).", "r²SCAN+rVV10 single point of a slab in our DFT code, 3 runs (96 to 240 atoms): 26 to 100 s each on 16 vCPUs (AMD EPYC, Intel Xeon)."]}